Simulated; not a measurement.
{"formula": "La3Rh2In4", "space_group": "P-6", "property": "plasma frequency and Fermi velocity", "method": {"name": "r²SCAN", "program": "The DFT code and BoltzTraP2 26.3.1", "known_error": "In our tests on 28 metals, its plasma frequencies missed the measured ones by 13% in the median and were mostly too high, most of all in the magnets Fe and FeSn, at 1.7 and 2.6 times the measured."}, "notes": ["BoltzTraP2 interpolated the bands from 126 irreducible k-points. The sums over the Fermi surface are at 300 K, without spin–orbit coupling. The plasma frequency is Drude's, unscreened. All electrons are taken to have one mean free path λ, which isn't calculated. Correlations that make electrons heavier are left out."], "structure": {"cell": {"a": 7.937, "c": 4.111}, "sites": [["La", "3j", 0.0315, 0.4218, 0], ["Rh", "1a", 0, 0, 0], ["Rh", "1d", "1/3", "2/3", 0.5], ["In", "1f", "2/3", "1/3", 0.5], ["In", "3k", 0, 0.7586, 0.5]], "relaxed_in": "r²SCAN", "starting_structure": "a guess, made by putting other elements into a known structure and scaling its cell"}, "values": {"plasma_frequency_eV": 2.72, "rms_fermi_velocity_1e5_m_per_s": 3.61, "resistivity_times_mean_free_path_1e-16_ohm_m2": 25.7, "lowest_plasma_frequency_eV": 2.04, "highest_plasma_frequency_eV": 3.73, "resistivity_times_mean_free_path_along_best_axis_1e-16_ohm_m2": 14.0, "resistivity_times_mean_free_path_along_worst_axis_1e-16_ohm_m2": 44.6}, "ground_state": {"method": "r²SCAN", "program": "dft", "energy_above_hull_meV_per_atom": 10, "magnetic_order": "none"}, "notes_on_the_results": {"notes": ["The plasma frequency is 2.04 eV in the ab plane and 3.73 along c, with a root mean square of 2.72. On their own k-mesh, these sums have 0.54 states per eV and atom at the Fermi level.", "The resistivity times λ is 44.6 × 10⁻¹⁶ Ω m² in the ab plane and 14.0 along c, with a harmonic mean of 25.7."]}, "run_times": {"this_property": ["r²SCAN single point with band energies (9 atoms, 250 k-points, bands at 48 k-points): 28 s on 4 vCPUs (AMD EPYC).", "r²SCAN single point with band energies, 2 runs (9 atoms, 250 k-points): 16 s (bands at 126 k-points) and 29 s (bands at 320 k-points) on 16 vCPUs (AMD EPYC).", "BoltzTraP2, band interpolation and Boltzmann transport, 2 runs (9 atoms, 6 bands): 2 s (126 irreducible k-points) and 3 s (48 irreducible k-points) on 4 vCPUs (AMD EPYC).", "Together these used 14 vCPU-minutes."]}}